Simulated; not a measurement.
{"material": "amorphous Si₆₃Mg₃₇ oxynitride with 21% N", "family": "silicate, aluminate and oxynitride glasses", "design": {"Al": 0, "Mg": 37, "Sr": 0, "La": 0, "Y": 0, "Sc": 0, "Ta": 0, "Ti": 0, "nitrogen": 21}, "nominal_atomic_percent": {"Si": 25.45, "Mg": 14.95, "O": 47.08, "N": 12.52}, "method": "One small cell of this glass, which a learned potential quenched from the melt. r²SCAN in the DFT code relaxed the atoms without spin, in a cell whose volume the potential had set, and HSE06 was run on the result. A gap lies between a cell's highest filled and lowest empty levels at Γ, so tail and defect states count. The formation energy is from the elements' crystals and O₂ and N₂ molecules, with no correction. The quench is many orders of magnitude faster than any real melt's, and the glass has no hydrogen or pores, so a deposited film may be denser or lighter. This composition may crystallise, unmix or lose nitrogen when it is really melted.", "check_against_measurements": "None of these values has been checked against measurements.", "atoms_in_the_cell": {"Mg": 12, "N": 10, "O": 37, "Si": 20}, "shows_crystalline_order": false, "formation_energy_ev_per_atom": -2.491, "r2scan_gap_ev": 3.569, "hse06_gap_ev": 4.52, "relaxation": {"converged": true, "steps": 13, "energy_change_ev": -0.156, "largest_force_left_ev_per_angstrom": 0.04}, "structure_from_the_learned_potential": {"cubic_cell_side_angstrom": 9.95, "positions_angstrom": {"Mg": [[1.534, 6.237, 8.781], [9.58, 0.873, 8.659], [8.301, 7.001, 2.69], [5.432, 4.026, 2.587], [6.534, 9.101, 7.97], [7.191, 1.701, 4.312], [1.538, 3.312, 9.07], [3.344, 0.349, 7.82], [6.289, 3.694, 6.17], [7.7, 8.355, 5.211], [8.855, 7.684, 9.424], [0.476, 8.319, 6.959]], "N": [[1.772, 2.18, 0.923], [5.078, 4.422, 8.069], [4.84, 6.526, 6.142], [5.097, 8.189, 1.144], [4.467, 6.418, 3.333], [5.263, 1.481, 5.006], [6.024, 7.197, 8.68], [3.666, 9.18, 6.12], [2.515, 7.717, 2.487], [7.242, 5.467, 6.816]], "O": [[0.644, 9.568, 5.002], [0.15, 6.332, 2.17], [1.425, 4.966, 0.352], [9.601, 6.442, 8.114], [2.406, 6.797, 5.084], [8.566, 9.235, 8.247], [0.345, 2.167, 5.629], [2.096, 4.993, 3.036], [5.945, 4.536, 4.398], [4.014, 0.715, 1.347], [9.787, 8.627, 2.619], [4.325, 3.282, 0.696], [3.764, 2.758, 3.056], [1.271, 0.337, 7.353], [2.577, 1.411, 4.971], [3.821, 3.613, 5.751], [8.954, 1.716, 0.734], [3.214, 2.325, 8.037], [6.945, 6.979, 4.064], [5.704, 5.339, 0.716], [9.174, 7.273, 5.793], [6.316, 9.264, 6.063], [9.626, 4.62, 6.154], [8.147, 9.937, 4.086], [4.952, 9.926, 8.908], [7.625, 7.15, 0.916], [4.823, 9.109, 3.683], [2.303, 7.512, 7.525], [9.722, 2.749, 8.107], [0.798, 7.936, 0.192], [6.77, 3.025, 9.811], [9.865, 3.714, 2.185], [6.955, 2.604, 2.466], [7.85, 2.581, 6.036], [0.284, 1.241, 2.987], [2.319, 4.683, 7.819], [6.648, 0.52, 0.832]], "Si": [[3.354, 7.528, 6.273], [0.946, 4.914, 1.87], [5.157, 9.822, 0.55], [9.68, 9.87, 3.671], [4.981, 9.747, 5.233], [0.297, 2.198, 1.704], [6.095, 6.966, 0.378], [3.344, 2.188, 1.505], [3.557, 3.774, 7.385], [3.87, 2.329, 4.688], [2.772, 6.358, 3.587], [4.274, 8.006, 2.621], [0.982, 7.767, 1.766], [8.843, 5.948, 6.719], [5.831, 6.037, 7.491], [5.63, 6.132, 4.587], [9.318, 3.074, 6.55], [7.322, 1.99, 1.023], [5.462, 4.002, 9.69], [1.31, 0.908, 5.804]]}}, "structure_relaxed_by_dft": {"cubic_cell_side_angstrom": 9.95, "positions_angstrom": {"Mg": [[1.578, 6.276, 8.829], [9.575, 0.782, 8.52], [8.263, 7.088, 2.648], [5.443, 3.99, 2.604], [6.445, 9.133, 7.967], [7.187, 1.677, 4.371], [1.513, 3.324, 9.063], [3.306, 0.322, 7.845], [6.303, 3.736, 6.194], [7.715, 8.322, 5.249], [8.868, 7.723, 9.328], [0.858, 8.005, 6.483]], "N": [[1.763, 2.209, 0.93], [5.08, 4.396, 8.059], [4.9, 6.522, 6.119], [5.08, 8.185, 1.161], [4.413, 6.425, 3.376], [5.242, 1.506, 5.009], [5.952, 7.21, 8.664], [3.715, 9.188, 6.154], [2.481, 7.741, 2.527], [7.292, 5.491, 6.841]], "O": [[0.725, 9.515, 4.908], [0.124, 6.375, 2.182], [1.447, 4.996, 0.411], [9.696, 6.502, 8.016], [2.376, 6.896, 5.17], [8.353, 9.31, 8.365], [0.252, 2.045, 5.633], [2.013, 5.043, 3.137], [5.97, 4.543, 4.39], [4.0, 0.721, 1.4], [9.761, 8.693, 2.526], [4.327, 3.279, 0.717], [3.734, 2.793, 3.074], [1.268, 0.228, 7.3], [2.556, 1.426, 4.979], [3.773, 3.637, 5.752], [8.942, 1.729, 0.769], [3.162, 2.311, 8.014], [6.922, 7.001, 4.039], [5.704, 5.337, 0.718], [9.218, 7.176, 5.656], [6.334, 9.288, 6.031], [9.673, 4.562, 6.177], [8.18, 9.918, 4.112], [4.906, 0.006, 8.955], [7.613, 7.158, 0.854], [4.812, 9.11, 3.689], [2.484, 7.472, 7.603], [9.748, 2.688, 8.1], [0.817, 7.946, 0.173], [6.764, 3.02, 9.835], [9.845, 3.74, 2.196], [6.956, 2.589, 2.499], [7.819, 2.587, 6.08], [0.276, 1.288, 3.012], [2.322, 4.691, 7.858], [6.623, 0.524, 0.88]], "Si": [[3.488, 7.535, 6.33], [0.922, 4.955, 1.914], [5.142, 9.831, 0.585], [9.695, 9.879, 3.639], [4.989, 9.769, 5.227], [0.285, 2.227, 1.706], [6.071, 6.971, 0.347], [3.333, 2.201, 1.522], [3.531, 3.764, 7.394], [3.842, 2.347, 4.709], [2.72, 6.407, 3.655], [4.256, 8.006, 2.64], [0.976, 7.789, 1.745], [8.898, 5.914, 6.689], [5.864, 6.037, 7.493], [5.638, 6.13, 4.57], [9.307, 3.031, 6.559], [7.312, 1.984, 1.047], [5.458, 3.994, 9.691], [1.303, 0.856, 5.791]]}}, "run_times": ["a learned potential's quench at 7 K/ps in LAMMPS, 4 melts to a run, 4 runs (401 atoms): 3,602 to 3,686 s each on 4 vCPUs (Intel Xeon).", "a learned potential's quench of 6 small cells in LAMMPS (79 atoms): 233 s on 4 vCPUs (AMD EPYC).", "r²SCAN relaxation, 6 runs (79 to 82 atoms): 17 to 62 s each on 16 vCPUs (AMD EPYC, Intel Xeon).", "r²SCAN single point, 6 runs (79 to 82 atoms): 5 to 8 s each on 16 vCPUs (AMD EPYC).", "HSE06 single point, 6 runs (79 to 82 atoms): 13 to 15 s each on 16 vCPUs (AMD EPYC)."]}